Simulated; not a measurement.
{"formula": "Fr5CuO2Te", "space_group": "P4/mmm", "property": "Bader charges", "method": {"name": "r²SCAN+rVV10, with Bader's analysis of the density", "program": "our DFT code", "known_error": "In our tests on over 100 crystals, our DFT code's and VASP's mean charges of an element differed by 0.01 e in the median, and by about 0.3 e at most, in perchlorates, where our DFT code's match a calculation with all the electrons."}, "notes": ["A Bader charge is not an oxidation state: in a salt it's usually smaller, and in an alloy it also counts how the atoms share the space.", "Our own script averages the atoms' charges, and gives any maximum of the density on a bond between two like atoms of a non-metal or metalloid to those atoms.", "The values leave out spin–orbit coupling.", "The remaining notes are on the crystal's structure and ground state.", "Nearly all the compounds of Fr from which the hull is built are copies of like elements' compounds, so a missing competing phase is likelier than usual.", "r²SCAN+rVV10 puts Cu's and Ag's filled d levels too high, so such a compound's gap is typically 0.6 to 1.1 eV too narrow, and can close."], "values": {"mean_charges_e": {"Fr": 0.75, "Cu": 0.33, "O": -1.34, "Te": -1.42}, "mean_basin_volumes_Å3": {"Fr": 42.8, "Cu": 25.6, "O": 17.0, "Te": 61.0}}, "structure": {"cell": {"a": 6.039, "c": 9.607}, "sites": [["Fr", "1a", 0, 0, 0], ["Fr", "4i", 0, 0.5, 0.2762], ["Cu", "1b", 0, 0, 0.5], ["O", "2g", 0, 0, 0.3142], ["Te", "1c", 0.5, 0.5, 0]], "relaxed_in": "r²SCAN+rVV10", "starting_structure": "a guess, made by putting other elements into another crystal's structure, with its cell estimated from like compounds, by learned potentials and a fit to DFT's volumes"}, "ground_state": {"method": "r²SCAN+rVV10", "program": "our DFT code", "energy_above_hull_meV_per_atom": 0, "magnetic_order": "none"}, "notes_on_the_results": {"notes": ["The basins leave out 4% of the cell, where the density is under 0.001 electrons per bohr³."]}, "run_times": {"this_property": ["Our DFT code, r²SCAN+rVV10 single point with Bader charges (9 atoms, 108 k-points): 31 s on 4 vCPUs (AMD EPYC)."]}}